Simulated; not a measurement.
{"formula": "Lu5Ga3O", "space_group": "I4/mcm", "property": "a calculation that gave no result", "of": {"calculation": "the Boltzmann equation for a metal", "settings": {"spin-orbit": false, "functional": "r2SCAN"}}, "method": {"name": "An attempt at harmonic phonons and their coupling to the electrons by linear response in r²SCAN, without spin–orbit coupling, and then at the Boltzmann equation", "program": "dft"}, "caution": "The crystal's structure or ground state is in some doubt; see the notes after the results.", "structure": {"cell": {"a": 7.464, "c": 13.728}, "sites": [["Lu", "4c", 0, 0, 0], ["Lu", "16l", 0.1593, 0.6593, 0.1493], ["Ga", "4a", 0, 0, 0.25], ["Ga", "8h", 0.3739, 0.8739, 0], ["O", "4b", 0, 0.5, 0.25]], "relaxed_in": "r²SCAN", "starting_structure": "a guess, made by putting other elements into another crystal's structure, and relaxing or resizing it with learned potentials"}, "ground_state": {"method": "r²SCAN", "program": "dft", "energy_above_hull_meV_per_atom": 0, "magnetic_order": "none"}, "notes_on_the_results": {"notes": ["It was stopped before it finished.", "The remaining notes are on the crystal's structure and ground state.", "The ground state's bands, in r²SCAN, touch or overlap only slightly, and that functional can close a real gap."]}, "run_times": {"this_calculation": ["r²SCAN single point (18 atoms, 3×3×3 k-mesh): 8 s on 4 vCPUs (AMD EPYC).", "r²SCAN single point (18 atoms, 245 k-points): 19 s on 16 vCPUs (Intel Xeon).", "r²SCAN relaxation (18 atoms, 5×5×5 k-mesh, 3 steps): 12 s on 16 vCPUs (Intel Xeon).", "r²SCAN DFPT electron–phonon coupling with its ground state, Boltzmann resistivity and Eliashberg equations, unfinished (18 atoms, 72 k-points, 9-point q-mesh): 20 h on 60 vCPUs (Intel Xeon).", "Together these used 1200 vCPU-hours."]}}